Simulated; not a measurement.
{"formula": "Cs3InBr6", "space_group": "P4_2/m", "property": "band gap", "method": {"name": "HSE06, without phonons or spin–orbit coupling, but for the values that name the coupling", "program": "dft", "known_error": "In our tests on 31 oxides and halides of Zn, Cd, Ga, In, Ge, Sn or Sb, HSE06's gap was nearly always narrower than the measured one, by 0.55 eV on average."}, "caution": "The crystal's structure or ground state is in some doubt; see the notes after the results.", "values": {"band_gap_eV": 3.83, "gap_type": "indirect", "valence_top_at": "R", "conduction_bottom_at": "Γ", "least_direct_gap_eV": 3.91, "least_direct_gap_at": "Γ", "band_gap_with_spin_orbit_eV": 3.79}, "structure": {"cell": {"a": 9.625, "c": 7.876}, "sites": [["Cs", "2a", 0, 0, 0], ["Cs", "4j", 0.4085, 0.2375, 0], ["In", "2c", 0, 0.5, 0], ["Br", "4j", 0.2649, 0.5832, 0], ["Br", "8k", 0.0654, 0.3113, 0.2424]], "relaxed_in": "r²SCAN+rVV10", "starting_structure": "a guess, made by putting other elements into another crystal's structure, and relaxing or resizing it with learned potentials"}, "ground_state": {"method": "r²SCAN+rVV10", "program": "dft", "energy_above_hull_meV_per_atom": 0, "band_gap_eV": 3.15, "magnetic_order": "none"}, "notes_on_the_results": {"notes": ["The gap with spin–orbit coupling is HSE06's, less the 0.04 eV that the coupling takes from the gap in r²SCAN on this structure.", "The remaining notes are on the crystal's structure and ground state.", "Learned potentials relaxed some other structures of this formula and put them higher, and DFT didn't calculate them, so one may still be lower."]}, "run_times": {"this_property": ["HSE06 single point with band energies (20 atoms, 8 k-points, bands at 2 k-points): 20 s on 32 vCPUs (Intel Xeon).", "r²SCAN single point, 2 runs (20 atoms): 21 s (3×3×3 k-mesh) and 33 s (54 k-points) on 4 vCPUs (Intel Xeon).", "r²SCAN single point with band energies, 2 runs (20 atoms, 3×3×3 k-mesh): 16 s (bands at 34 k-points) and 19 s (bands at 18 k-points) on 16 vCPUs (Intel Xeon).", "r²SCAN+SOC single point with band energies (20 atoms, 3×3×3 k-mesh, with a search for the band edges over many further k-points): 59 s on 16 vCPUs (Intel Xeon).", "Together these used 39 vCPU-minutes.", "Of these, the runs added for a study of the band edges with spin–orbit coupling (methods run: r²SCAN, r²SCAN+SOC) used 29 vCPU-minutes.", "A calculation may also rest on runs that weren't added for it."]}}